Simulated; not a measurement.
{"series": "Local modes of an interstitial atom in zinc-blende AlAs", "what_changes": "the atom, with its charge", "about": "These values are gathered from the members' own records, and the series may have further members that aren't given here. A pair of members is compared in the methods that have both. The methods disagree on it if two put it in opposite orders, each by more than any stated margin, and it's otherwise too close to tell if one is within that margin. Signs are counted likewise. A percentage is null where the mean size is within the margin. Agreement between methods doesn't show that they're right.", "quantities": [{"quantity": "the harmonic wavenumber of the highest local vibrational mode of the defect's light atoms and their neighbours, in cm⁻¹", "methods_and_checks": ["Plane-wave PAW DFT in VASP, by finite displacements, in cells of 64 to 224 sites. Each method relaxes the defect itself, on one fixed lattice. A mode counts as local only outside the host's phonon bands, so a defect with none may still vibrate faster than one whose mode lies in a gap between them. Another method's value is for the mode that is highest in r²SCAN, though it may not be that method's own highest. It's r²SCAN's value times their ratio, which may be from a smaller cell or fewer k-points. A small v is a vacancy. For modes of H, r²SCAN passed a check against 43 measured lines, mostly stretches, in Si, Ge, III–V and II–VI compounds and oxides. Taking the anharmonic fundamental where one is given, it was 3.3% off on average and 12% at worst, and its changes between defects in one host were 15% off, with the right sign in all 61 that were over 3%. Ten of those stretches have only a harmonic value, which was 5% too high on average. With the same anharmonic shifts, HSE06 was about 4% off (mostly too high), PBEsol 6% (mostly too low) and RPBE 3%."], "members": [{"member": "H_i(+1)", "note": "In r²SCAN it lies 430% above the host's phonon bands. The light atom with the largest share is H (99%), which is nearest to As at 1.54 Å and Al at 1.82 Å.", "r²SCAN": 2139.0, "HSE06": 2160.0, "PBEsol": 1967.0, "RPBE": 2034.0}, {"member": "H_i(-1)", "note": "In r²SCAN it lies 180% above the host's phonon bands. The light atom with the largest share is H (99%), which is nearest to Al at 1.85 Å and Al at 1.85 Å.", "r²SCAN": 1129.0, "HSE06": 1091.0, "PBEsol": 1064.0, "RPBE": 1092.0}], "agreement": {"margin": 10.0, "all methods": {"on_each_member's_sign": {"agree": 2, "disagree": 0}, "on_each_pair's_order": {"agree": 1, "disagree": 0}}, "HSE06 against r²SCAN": {"on_each_member's_sign": {"agree": 2, "disagree": 0}, "on_each_pair's_order": {"agree": 1, "disagree": 0}, "mean_difference": -8.5, "mean_absolute_difference_as_percent_of_the_mean_size": 1.8, "mean_absolute_difference_in_changes_between_members_as_percent_of_their_mean_size": 5.8}, "PBEsol against r²SCAN": {"on_each_member's_sign": {"agree": 2, "disagree": 0}, "on_each_pair's_order": {"agree": 1, "disagree": 0}, "mean_difference": -118.0, "mean_absolute_difference_as_percent_of_the_mean_size": 7.3, "mean_absolute_difference_in_changes_between_members_as_percent_of_their_mean_size": 10.6}, "RPBE against r²SCAN": {"on_each_member's_sign": {"agree": 2, "disagree": 0}, "on_each_pair's_order": {"agree": 1, "disagree": 0}, "mean_difference": -71.0, "mean_absolute_difference_as_percent_of_the_mean_size": 4.3, "mean_absolute_difference_in_changes_between_members_as_percent_of_their_mean_size": 6.7}}}]}